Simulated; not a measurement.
{"material": "P6₃/mmc Sr(10-11) on R3m GeTe(11-20)", "family": "metals on semiconductors and insulators", "design": {"substrate": "GeTe", "film": "Sr", "fit": 1}, "method": "Our DFT code. r²SCAN+rVV10 with PAW at 480 eV and a dipole correction, on two stoichiometric slabs that meet at one interface, in vacuum. A metal's slab is about 12 Å thick, and another's about 18 to 22 Å, or less in the densest crystals. The learned potential PET-MAD, with D3, thins the strained film, relaxes each slab's far face, and searches the placings of a few stored endings. It moves a magnetic metal, and some other magnets, only as a whole, and those thin as a usual metal does. For up to three pairs of endings, DFT then relaxes up to 6 Å on each side of the interface, with the rest of the film rigid, and the same atoms of each slab alone. The values are those of the pair with the highest work of separation less the cost of its two cuts, which is the potential's less what the bare slabs gain in DFT. Band edges are the unstrained bulk crystals' in HSE06, plus spin–orbit shifts from r²SCAN in VASP where an element is as heavy as Cu (in a magnet, only with Se, Br, Te or I). They are lined up by the atoms' potentials in each slab's middle, and followed to the interface along any field there. Where a metal's carriers enter r²SCAN's own bands, they are read just behind the relaxed atoms. The crystals were relaxed once beforehand in VASP's r²SCAN+rVV10, and PET-MAD ranked their faces.", "check_against_measurements": {"summary": "The barriers were compared with published measurements on 249 pairs, whatever face was measured and with a pair's two barriers related by its measured gap, and were 0.45 eV off for electrons and 0.53 for holes (root mean square), with the largest misses on wide gaps. Their differences between two substrates under one metal beat predicting none, though for electrons only narrowly without the gaps of over 5 eV, but those between two metals on one substrate didn't: they were 0.44 eV off against 0.38, though 70% of those measured at 0.2 eV or more had the right sign. The works were compared with those of 62 pairs, mostly from liquid drops on ceramics or glass and then raised by 28% (the median by which the solid metals' calculated surface energies exceed their liquids' measured surface tensions), and were 0.76 J/m² too high on average, most of all on nitrides, SiC and diamond, and their differences were worse than predicting none (1.04 against 0.54 J/m²). The dipole is unchecked. Where two metals' barriers were calculated to differ by 0.65 eV or more, the measured difference was typically a third of that, so a ranking of metals is the calculation's, and may not hold in real contacts. The 25 electron barriers that were calculated at 0.6 eV or less, with 1.5 eV or more for holes, were 0.5 eV too low on average. About a fifth of the library was added after this comparison: most of its magnets, ordered alloys and semimetals, every crystal of over 24 atoms, and those with Pr, Nd or a noble gas. Eleven electron barriers with those metals, seven of them Cr's, were then 0.77 eV off, or 0.43 without Cr on BN, which was 2.2 eV too low. Three more were stopped unfinished.", "properties": {"electron barrier": {"bar": "missed, with an error in a change of substrate of 0.63 eV, against a bar of 0.40 and 1.31 for predicting no change", "least_change_taken_as_resolved": "0.65 eV"}, "hole barrier": {"bar": "missed, with an error in a change of substrate of 0.80 eV, against a bar of 0.40 and 1.71 for predicting no change", "least_change_taken_as_resolved": "0.8 eV"}}, "failed": {"a barrier's change between two metals on one substrate": "an error of 0.44 eV, against a bar of 0.40 and 0.38 for predicting no change", "work of separation": "an error in a change of 1.04 J/m², against a bar of 0.45 and 0.54 for predicting no change"}}, "known_limit": "Against measurements of liquid metals on crystals with a gap, this method's works of separation did worse than predicting no change. They are those of ideal, clean faces, and can be many times the measured ones, above all on diamond, SiC and nitrides. Our DFT code often warns that a k-mesh, which is shifted off Γ, lacks the crystal's symmetry. For 107 bulk crystals with that warning, the HSE06 gaps were within 0.1 eV of VASP's. Its effect on the slabs is untested.", "no_result": "In the learned potential PET-MAD the two crystals' atoms mix at once, so the search found no abrupt interface.", "run_times": ["r²SCAN+rVV10 potentials and edges of a bulk crystal in our DFT code (2 atoms): 11 s on 16 vCPUs (AMD EPYC).", "HSE06 band edges of a bulk crystal in our DFT code (2 atoms): 11 s on 16 vCPUs (AMD EPYC)."]}